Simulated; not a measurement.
{"material": "P3₂21 SiO₂(01-11) on P-3m1 ZrSe₂(0001)", "family": "junctions of semiconductors and insulators", "design": {"substrate": "ZrSe2", "film": "SiO2", "fit": 1}, "method": "One abrupt interface between two stoichiometric slabs in vacuum, at 0 K, with the film strained to the substrate. Indices are on the axes of each space group's standard setting. Each crystal was relaxed beforehand in r²SCAN+rVV10 in VASP. The learned potential PET-MAD ranked its faces and endings, and with D3 chose the arrangement, and but for magnetic metals and some other magnets set the film's thinning and inner displacements and each slab's far face, which DFT holds as they are. r²SCAN+rVV10 in our DFT code (PAW, 480 eV, dipole correction) relaxed up to 6 Å on each side of the interface, and the same atoms of each slab alone, for up to three pairs of endings. The values are those of the pair with the highest work of separation less the cost of its two cuts, which is the potential's. That pair's bare film is then compared, by its shape, with a table, made once beforehand, of the substrates that this library's calculations relaxed for the same cut of its face. Here the most like of them lies clearly above the lowest in a cell that tiles this one, of those with no more paired anions. So the film is also started from that lowest slab, strained to fit, and relaxed and run in the same way as the search's. It ends 0.80 J/m² lower, so the work of separation, the film's bare levels and the dipole are that film's. The field that carries the film's band edges to the interface in the joined cell is still fitted with the search's own film. Band edges are those of the unstrained bulk crystals in HSE06, plus any spin–orbit shift, lined up by the atoms' potentials in each slab's middle, and followed to the interface along any field there. The spin–orbit shifts of ZrSe₂ are from r²SCAN in VASP.", "check_against_measurements": {"summary": "The valence offsets were compared with published measurements on 103 pairs, whatever face was measured, and the conduction offsets on 40, many of them derived from measured gaps. They were 0.91 and 0.93 eV off (root mean square). Half of the valence offsets were within 0.38 eV, but 19 missed by over 1 eV, and the worst by 3.9 eV. Sorted afterwards, those with a face that is said to be made neutral by a partly filled plane, or with a warning of a field, did no better than predicting no change, and those with a gap of over 6 eV were about 1.2 eV off. The work and the dipole are unchecked. About a fifth of the library was added after this comparison: most of its magnets, ordered alloys and semimetals, every crystal of over 24 atoms, and those with Pr, Nd or a noble gas.", "properties": {"valence offset": {"bar": "missed, with a mean error in a change of 0.92 eV, against a bar of 0.35 and 1.76 for predicting no change", "least_change_taken_as_resolved": "0.95 eV"}, "conduction offset": {"bar": "missed, with a mean error in a change of 0.70 eV, against a bar of 0.35 and 1.42 for predicting no change", "least_change_taken_as_resolved": "0.95 eV"}}}, "warnings": ["Nothing tests how far the two crystals would react in time, or whether this interface could be grown. Other faces, endings or oxygen contents can give very different values."], "caution": "Some of these results are doubtful; see the notes after them.", "substrate": {"formula": "ZrSe2", "space_group": "P-3m1", "lattice_lengths_A": [3.796, 3.796, 6.192], "face": "(0001)", "cells_in_the_ending": 1, "outer_planes_before_relaxing": "Se, Zr at 1.6 Å", "on_the_relaxed_bare_face": "each element's outermost atom lies at a depth of 0.0 Å for Se and 1.6 Å for Zr", "hse06_gap_eV": 0.85, "r2scan_rvv10_gap_without_spin_orbit_coupling_eV": 0.6, "spin_orbit_coupling_included": true, "bare_ionisation_energy_eV": 5.94, "bare_electron_affinity_eV": 5.1}, "film": {"formula": "SiO2", "space_group": "P3_221", "lattice_lengths_A": [4.874, 4.874, 5.383], "face": "(01-11)", "cells_in_the_ending": 1, "outer_planes_before_relaxing": "O, SiO at 0.9 Å, SiO₂ at 1.3 Å, SiO at 1.7 Å", "on_the_relaxed_bare_face": "each element's outermost atom lies at a depth of 0.0 Å for O and 1.0 Å for Si", "note": "The lattice lengths are the unstrained crystal's, and the bare levels the strained film's.", "hse06_gap_eV": 7.86, "r2scan_rvv10_gap_without_spin_orbit_coupling_eV": 6.59, "spin_orbit_coupling_included": false, "bare_ionisation_energy_eV": 9.26, "bare_electron_affinity_eV": 1.39}, "fit": "3 cells of SiO₂(01-11) on 8 of ZrSe₂(0001), with [10-1-1] along [5-4-10], in 99.8 Å² and 258 atoms; the film is strained by +3.8% and −3.9% in the plane and −0.5% along its normal", "values": {"valence_offset_eV": null, "conduction_offset_eV": null, "work_of_separation_J_per_m2": null, "shortest_distance_across_A": null, "interface_dipole_eV": null, "alignment": null}, "standard_errors": {"valence_offset_eV": null, "conduction_offset_eV": null, "interface_dipole_eV": null}, "definitions": {"valence_offset_eV": "The film's valence edge less the substrate's.", "conduction_offset_eV": "The film's conduction edge less the substrate's.", "work_of_separation_J_per_m2": "The energy to part the interface into two relaxed slabs, with the film still strained.", "shortest_distance_across_A": "The shortest distance between an atom of the substrate and one of the film.", "interface_dipole_eV": "How far joining raises the film's levels against the substrate's, from where a common vacuum level puts them.", "standard_errors": "Rough allowances for tied endings, a field in a slab, charge in r²SCAN's bands or a semimetal's gap on the k-mesh. They aren't statistical, and leave out the method's own error."}, "search": ["ZrSe₂ ends, before relaxing and in one cell of its face, in Se, Zr at 1.6 Å", "SiO₂ ends, before relaxing and in one cell of its face, in O, SiO at 0.9 Å, SiO₂ at 1.3 Å, SiO at 1.7 Å", "SiO₂ is chiral, and the search may have laid it in either hand"], "other_endings": [], "bonding": null, "structure": {"cell_A": [[-1.898, 9.862, 0.0], [-9.49, -3.287, 0.0], [0.0, 0.0, 56.0]], "symbols": "Se Zr Se Se Zr Se Se Zr Se Se Zr Se Se Zr Se Se Zr Se Se Zr Se Se Zr Se Se Zr Se Se Zr Se Se Zr Se Se Zr Se Se Zr Se Se Zr Se Se Zr Se Se Zr Se Se Zr Se Se Zr Se Se Zr Se Se Zr Se Se Zr Se Se Zr Se Se Zr Se Se Zr Se Se Zr Se Se Zr Se Se Zr Se Se Zr Se Se Zr Se Se Zr Se Se Zr Se Se Zr Se O Si O O Si O O Si O O Si O O Si O O Si O O Si O O Si O O Si O O Si O O Si O O Si O O Si O O Si O O Si O O Si O O Si O O Si O O Si O O Si O O Si O O Si O O Si O O Si O O Si O O Si O O Si O O Si O O Si O O Si O O Si O O Si O O Si O O Si O O Si O O Si O O Si O O Si O O Si O O Si O O Si O O Si O O Si O O Si O O Si O O Si O O Si O O Si O O Si O O Si O O Si O O Si O O Si O O Si O", "substrate_atoms": 96, "positions_from_the_learned_potential_A": [[-5.69, 1.1, 6.94], [-7.6, -0.01, 8.51], [-7.59, 2.19, 10.06], [-5.69, 1.1, 13.08], [-7.59, -0.0, 14.65], [-7.59, 2.19, 16.22], [-5.69, 1.1, 19.27], [-7.59, -0.0, 20.84], [-7.59, 2.19, 22.41], [-5.5, 0.96, 25.86], [-7.67, 0.08, 27.0], [-7.72, 2.29, 28.45], [-7.59, 4.38, 6.94], [-9.49, 3.28, 8.51], [-9.49, 5.48, 10.06], [-7.59, 4.38, 13.08], [-9.49, 3.29, 14.65], [-9.49, 5.48, 16.22], [-7.59, 4.38, 19.27], [-9.49, 3.29, 20.84], [-9.49, 5.48, 22.41], [-7.53, 4.35, 25.21], [-9.45, 3.34, 26.72], [-9.5, 5.46, 28.25], [-1.9, 1.1, 6.94], [-3.8, -0.01, 8.51], [-3.8, 2.19, 10.06], [-1.9, 1.1, 13.08], [-3.8, -0.0, 14.65], [-3.8, 2.19, 16.22], [-1.9, 1.1, 19.27], [-3.8, -0.0, 20.84], [-3.8, 2.19, 22.41], [-2.24, 1.26, 26.27], [-3.76, -0.19, 28.13], [-4.12, 2.38, 29.0], [-3.79, 4.38, 6.94], [-5.7, 3.28, 8.51], [-5.7, 5.48, 10.06], [-3.8, 4.38, 13.08], [-5.69, 3.29, 14.65], [-5.69, 5.48, 16.22], [-3.8, 4.38, 19.27], [-5.69, 3.29, 20.84], [-5.69, 5.48, 22.41], [-3.59, 4.21, 25.83], [-5.82, 3.34, 26.95], [-5.8, 5.57, 28.38], [-5.69, 7.67, 6.94], [-7.6, 6.57, 8.51], [-5.7, -1.09, 10.06], [-5.69, 7.67, 13.08], [-7.59, 6.57, 14.65], [-5.69, -1.1, 16.22], [-5.69, 7.67, 19.27], [-7.59, 6.57, 20.84], [-5.69, -1.1, 22.41], [-5.73, 8.04, 25.73], [-7.65, 6.52, 26.75], [-6.11, -1.43, 28.77], [-7.59, -2.19, 6.94], [-1.9, 9.85, 8.51], [-9.49, -1.09, 10.06], [-7.59, -2.19, 13.08], [0.0, 0.0, 14.65], [-9.49, -1.1, 16.22], [-7.59, -2.19, 19.27], [0.0, 0.0, 20.84], [-9.49, -1.1, 22.41], [-7.56, -2.05, 25.26], [-11.38, 6.56, 26.6], [-9.19, -1.47, 28.53], [-9.49, 1.1, 6.94], [-1.9, 3.28, 8.51], [-1.9, 5.48, 10.06], [-9.49, 1.1, 13.08], [-1.9, 3.29, 14.65], [-1.9, 5.48, 16.22], [-9.49, 1.1, 19.27], [-1.9, 3.29, 20.84], [-1.9, 5.48, 22.41], [-9.82, 0.89, 25.78], [-1.73, 3.32, 28.14], [-1.85, 5.97, 28.64], [-1.9, 7.67, 6.94], [-3.8, 6.57, 8.51], [-3.8, 8.77, 10.06], [-1.9, 7.67, 13.08], [-3.8, 6.57, 14.65], [-3.8, 8.77, 16.22], [-1.9, 7.67, 19.27], [-3.8, 6.57, 20.84], [-3.8, 8.77, 22.41], [-1.97, 7.57, 25.22], [-3.92, 6.58, 26.86], [-3.36, 8.6, 28.5], [-6.47, 6.55, 49.06], [-8.84, -1.19, 47.1], [-5.41, -0.77, 48.33], [-8.51, -2.57, 47.82], [-6.65, 7.62, 47.98], [-7.74, -0.08, 47.26], [-7.77, 3.73, 47.17], [-6.16, 0.26, 47.41], [-7.53, 7.16, 46.62], [-5.64, 0.23, 45.85], [-7.19, 6.88, 45.09], [-8.79, -1.62, 45.21], [-6.69, 5.34, 44.85], [-10.01, 6.75, 44.66], [-6.12, 7.89, 44.44], [-8.53, 7.12, 44.2], [-7.13, 3.92, 44.26], [-6.35, 0.64, 43.41], [-6.81, 3.83, 42.68], [-6.11, 0.45, 41.82], [-7.15, 6.22, 41.72], [-5.58, -1.06, 41.54], [-6.56, 4.76, 41.39], [-9.55, 7.07, 41.25], [-7.53, 0.58, 41.06], [-7.98, 7.38, 40.97], [-7.25, 4.08, 40.1], [-7.71, 7.28, 39.38], [-7.02, 3.89, 38.51], [-6.15, -0.19, 38.42], [-9.02, -2.0, 38.23], [-5.56, -1.66, 38.09], [-6.02, 5.04, 37.95], [-8.43, 4.03, 37.76], [-6.98, 0.96, 37.67], [-8.15, 7.53, 36.8], [-6.71, 0.86, 36.08], [-7.9, 7.35, 35.21], [-7.08, 3.27, 35.18], [-7.4, 5.83, 35.01], [-8.97, -2.64, 34.75], [-5.0, -1.4, 34.62], [-7.41, -2.36, 34.45], [-7.91, 4.42, 34.42], [-7.26, 1.16, 33.53], [-7.64, 4.38, 32.86], [-7.04, 0.91, 31.96], [-7.74, 6.73, 31.62], [-6.39, -0.57, 31.73], [-7.47, 5.1, 31.4], [-8.31, -2.43, 31.26], [-5.85, 5.18, 31.17], [-6.77, -1.98, 31.06], [-8.3, 4.41, 30.3], [-2.04, 1.08, 49.06], [-6.31, 3.19, 47.1], [-2.88, 3.61, 48.33], [-5.98, 1.82, 47.82], [-2.22, 2.14, 47.98], [-5.21, 4.31, 47.26], [-5.24, 8.11, 47.17], [-3.63, 4.64, 47.41], [-3.11, 1.68, 46.62], [-3.11, 4.61, 45.85], [-2.76, 1.4, 45.09], [-6.26, 2.76, 45.21], [-2.26, -0.14, 44.85], [-5.58, 1.27, 44.66], [-1.69, 2.41, 44.44], [-4.1, 1.64, 44.2], [-4.6, 8.31, 44.26], [-3.82, 5.02, 43.41], [-4.28, 8.22, 42.68], [-3.58, 4.83, 41.82], [-2.72, 0.75, 41.72], [-3.05, 3.33, 41.54], [-2.13, -0.72, 41.39], [-5.12, 1.59, 41.25], [-4.99, 4.97, 41.06], [-3.55, 1.9, 40.97], [-4.72, 8.47, 40.1], [-3.28, 1.8, 39.38], [-4.49, 8.28, 38.51], [-3.62, 4.19, 38.42], [-6.49, 2.39, 38.23], [-3.03, 2.73, 38.09], [-1.59, -0.44, 37.95], [-5.9, 8.41, 37.76], [-4.45, 5.34, 37.67], [-3.72, 2.05, 36.8], [-4.18, 5.24, 36.08], [-3.52, 1.87, 35.2], [-4.47, 7.69, 35.12], [-2.98, 0.38, 34.88], [-6.5, 1.82, 34.81], [-2.55, 3.03, 34.66], [-4.94, 2.01, 34.45], [-3.44, -1.07, 34.33], [-4.7, 5.61, 33.52], [-5.04, 8.71, 32.73], [-4.49, 5.29, 31.96], [-3.57, 1.29, 31.99], [-3.85, 3.8, 31.82], [-2.93, -0.11, 31.5], [-6.02, 2.06, 31.41], [-1.37, 0.21, 31.24], [-4.45, 2.41, 31.29], [-3.66, -0.5, 30.12], [-9.0, 2.17, 49.06], [-3.78, 7.58, 47.1], [-9.84, 4.71, 48.33], [-3.45, 6.2, 47.82], [-9.18, 3.24, 47.98], [-2.68, 8.69, 47.26], [-0.82, 2.63, 47.17], [-10.59, 5.74, 47.41], [-10.07, 2.77, 46.62], [-10.07, 5.71, 45.85], [-9.72, 2.5, 45.09], [-3.73, 7.15, 45.21], [-9.22, 0.96, 44.85], [-3.05, 5.65, 44.66], [-8.65, 3.5, 44.44], [-1.57, 6.02, 44.2], [-9.66, -0.46, 44.26], [-10.78, 6.12, 43.41], [-9.34, -0.55, 42.68], [-10.54, 5.93, 41.82], [-9.68, 1.84, 41.72], [-10.01, 4.42, 41.54], [-9.09, 0.38, 41.39], [-2.59, 5.98, 41.25], [-2.46, 9.35, 41.06], [-10.51, 2.99, 40.97], [-9.78, -0.3, 40.1], [-10.24, 2.89, 39.38], [-9.55, -0.49, 38.51], [-10.58, 5.28, 38.42], [-3.96, 6.77, 38.23], [-9.99, 3.82, 38.09], [-8.55, 0.65, 37.95], [-1.47, 2.93, 37.76], [-1.92, 9.72, 37.67], [-10.68, 3.15, 36.8], [-11.14, 6.34, 36.08], [-10.45, 2.93, 35.21], [-9.65, -1.21, 34.99], [-9.94, 1.42, 34.92], [-3.93, 6.2, 34.81], [-9.48, 4.09, 34.68], [-2.37, 6.34, 34.44], [-0.98, 3.29, 34.33], [-1.92, 9.73, 33.43], [-0.79, 3.21, 32.72], [-11.32, 6.38, 31.82], [-10.51, 2.32, 31.67], [-11.01, 4.87, 31.31], [-10.03, 0.79, 31.39], [-3.51, 6.39, 31.27], [-8.42, 0.9, 31.15], [-1.96, 6.67, 30.93], [-1.34, 3.48, 30.13]], "relaxed_positions_A": [[-5.69, 1.1, 6.94], [-7.6, -0.01, 8.51], [-7.59, 2.19, 10.06], [-5.69, 1.1, 13.08], [-7.59, 0.0, 14.65], [-7.59, 2.19, 16.22], [-5.69, 1.1, 19.27], [-7.59, 0.0, 20.84], [-7.59, 2.19, 22.41], [-5.5, 0.97, 25.87], [-7.67, 0.07, 27.01], [-7.71, 2.29, 28.47], [-7.59, 4.38, 6.94], [-9.49, 3.28, 8.51], [-9.49, 5.48, 10.06], [-7.59, 4.38, 13.08], [-9.49, 3.29, 14.65], [-9.49, 5.48, 16.22], [-7.59, 4.38, 19.27], [-9.49, 3.29, 20.84], [-9.49, 5.48, 22.41], [-7.56, 4.36, 25.23], [-9.47, 3.34, 26.76], [-9.5, 5.47, 28.26], [-1.9, 1.1, 6.94], [-3.8, -0.01, 8.51], [-3.8, 2.19, 10.06], [-1.9, 1.1, 13.08], [-3.8, 0.0, 14.65], [-3.8, 2.19, 16.22], [-1.9, 1.1, 19.27], [-3.8, 0.0, 20.84], [-3.8, 2.19, 22.41], [-2.24, 1.27, 26.27], [-3.75, -0.17, 28.12], [-4.13, 2.4, 29.01], [-3.79, 4.38, 6.94], [-5.7, 3.28, 8.51], [-5.7, 5.48, 10.06], [-3.8, 4.38, 13.08], [-5.69, 3.29, 14.65], [-5.69, 5.48, 16.22], [-3.8, 4.38, 19.27], [-5.69, 3.29, 20.84], [-5.69, 5.48, 22.41], [-3.61, 4.23, 25.83], [-5.82, 3.34, 26.94], [-5.81, 5.57, 28.39], [-5.69, 7.67, 6.94], [-7.6, 6.57, 8.51], [-5.7, -1.09, 10.06], [-5.69, 7.67, 13.08], [-7.59, 6.57, 14.65], [-5.69, -1.1, 16.22], [-5.69, 7.67, 19.27], [-7.59, 6.57, 20.84], [-5.69, -1.1, 22.41], [-5.73, 8.04, 25.72], [-7.66, 6.54, 26.76], [-6.09, -1.42, 28.78], [-7.59, -2.19, 6.94], [-1.9, 9.85, 8.51], [-9.49, -1.09, 10.06], [-7.59, -2.19, 13.08], [0.0, 0.0, 14.65], [-9.49, -1.1, 16.22], [-7.59, -2.19, 19.27], [0.0, 0.0, 20.84], [-9.49, -1.1, 22.41], [-7.56, -2.05, 25.26], [-11.4, 6.57, 26.59], [-9.18, -1.48, 28.55], [-9.49, 1.1, 6.94], [-1.9, 3.28, 8.51], [-1.9, 5.48, 10.06], [-9.49, 1.1, 13.08], [-1.9, 3.29, 14.65], [-1.9, 5.48, 16.22], [-9.49, 1.1, 19.27], [-1.9, 3.29, 20.84], [-1.9, 5.48, 22.41], [-9.8, 0.9, 25.79], [-1.72, 3.31, 28.13], [-1.87, 5.95, 28.66], [-1.9, 7.67, 6.94], [-3.8, 6.57, 8.51], [-3.8, 8.77, 10.06], [-1.9, 7.67, 13.08], [-3.8, 6.57, 14.65], [-3.8, 8.77, 16.22], [-1.9, 7.67, 19.27], [-3.8, 6.57, 20.84], [-3.8, 8.77, 22.41], [-1.96, 7.57, 25.22], [-3.92, 6.6, 26.86], [-3.35, 8.61, 28.51], [-6.46, 6.56, 49.06], [-8.84, -1.19, 47.1], [-5.41, -0.77, 48.34], [-8.51, -2.57, 47.82], [-6.65, 7.62, 47.98], [-7.74, -0.08, 47.27], [-7.77, 3.73, 47.17], [-6.16, 0.26, 47.41], [-7.53, 7.16, 46.62], [-5.64, 0.23, 45.86], [-7.19, 6.88, 45.1], [-8.79, -1.62, 45.21], [-6.69, 5.34, 44.85], [-10.01, 6.75, 44.66], [-6.12, 7.89, 44.44], [-8.53, 7.12, 44.2], [-7.13, 3.92, 44.26], [-6.35, 0.64, 43.41], [-6.81, 3.83, 42.69], [-6.11, 0.45, 41.82], [-7.15, 6.23, 41.72], [-5.58, -1.05, 41.54], [-6.56, 4.76, 41.39], [-9.55, 7.07, 41.26], [-7.52, 0.59, 41.06], [-7.98, 7.38, 40.98], [-7.25, 4.09, 40.1], [-7.71, 7.28, 39.38], [-7.02, 3.9, 38.51], [-6.15, -0.19, 38.42], [-9.02, -1.99, 38.24], [-5.56, -1.65, 38.09], [-6.02, 5.04, 37.95], [-8.43, 4.03, 37.76], [-6.98, 0.96, 37.67], [-8.15, 7.53, 36.8], [-6.71, 0.86, 36.08], [-7.9, 7.35, 35.21], [-7.08, 3.26, 35.22], [-7.4, 5.83, 35.04], [-8.97, -2.64, 34.75], [-4.99, -1.4, 34.62], [-7.41, -2.35, 34.46], [-7.89, 4.42, 34.44], [-7.27, 1.16, 33.54], [-7.59, 4.36, 32.89], [-7.04, 0.9, 31.97], [-7.74, 6.71, 31.65], [-6.39, -0.58, 31.77], [-7.47, 5.08, 31.42], [-8.3, -2.43, 31.29], [-5.85, 5.18, 31.17], [-6.76, -2.0, 31.08], [-8.32, 4.36, 30.35], [-2.04, 1.08, 49.06], [-6.31, 3.2, 47.1], [-2.88, 3.62, 48.34], [-5.98, 1.82, 47.82], [-2.22, 2.15, 47.98], [-5.21, 4.31, 47.27], [-5.24, 8.12, 47.17], [-3.63, 4.65, 47.41], [-3.11, 1.68, 46.62], [-3.11, 4.62, 45.86], [-2.76, 1.4, 45.1], [-6.26, 2.77, 45.21], [-2.26, -0.14, 44.85], [-5.58, 1.27, 44.66], [-1.69, 2.41, 44.44], [-4.1, 1.64, 44.2], [-4.6, 8.31, 44.26], [-3.81, 5.03, 43.41], [-4.27, 8.22, 42.69], [-3.58, 4.84, 41.82], [-2.72, 0.75, 41.72], [-3.05, 3.33, 41.54], [-2.13, -0.71, 41.39], [-5.12, 1.6, 41.26], [-4.99, 4.97, 41.06], [-3.55, 1.9, 40.98], [-4.72, 8.47, 40.1], [-3.28, 1.8, 39.38], [-4.48, 8.28, 38.51], [-3.62, 4.19, 38.42], [-6.49, 2.39, 38.24], [-3.03, 2.73, 38.09], [-1.59, -0.44, 37.95], [-5.9, 8.41, 37.76], [-4.45, 5.34, 37.67], [-3.72, 2.05, 36.8], [-4.18, 5.24, 36.08], [-3.53, 1.88, 35.2], [-4.47, 7.7, 35.14], [-2.98, 0.38, 34.9], [-6.51, 1.82, 34.8], [-2.54, 3.04, 34.67], [-4.95, 2.01, 34.45], [-3.43, -1.07, 34.33], [-4.71, 5.62, 33.53], [-5.03, 8.71, 32.73], [-4.49, 5.29, 31.97], [-3.56, 1.29, 32.02], [-3.86, 3.79, 31.87], [-2.93, -0.11, 31.5], [-6.01, 2.05, 31.44], [-1.37, 0.2, 31.24], [-4.44, 2.41, 31.31], [-3.66, -0.47, 30.12], [-8.99, 2.17, 49.06], [-3.77, 7.58, 47.1], [-9.83, 4.71, 48.34], [-3.45, 6.2, 47.82], [-9.18, 3.24, 47.98], [-2.68, 8.69, 47.27], [-0.81, 2.64, 47.17], [-10.59, 5.74, 47.41], [-10.06, 2.77, 46.62], [-10.07, 5.71, 45.86], [-9.72, 2.5, 45.1], [-3.73, 7.15, 45.21], [-9.22, 0.96, 44.85], [-3.05, 5.65, 44.66], [-8.65, 3.51, 44.44], [-1.57, 6.02, 44.2], [-9.66, -0.46, 44.26], [-10.77, 6.12, 43.41], [-9.34, -0.55, 42.69], [-10.54, 5.93, 41.82], [-9.68, 1.84, 41.72], [-10.01, 4.42, 41.54], [-9.09, 0.38, 41.39], [-2.59, 5.98, 41.26], [-2.46, 9.35, 41.06], [-10.51, 2.99, 40.98], [-9.78, -0.3, 40.1], [-10.24, 2.9, 39.38], [-9.55, -0.49, 38.51], [-10.58, 5.29, 38.42], [-3.96, 6.77, 38.24], [-9.99, 3.82, 38.09], [-8.55, 0.66, 37.95], [-1.47, 2.93, 37.76], [-1.92, 9.72, 37.67], [-10.68, 3.15, 36.8], [-11.14, 6.34, 36.08], [-10.45, 2.93, 35.21], [-9.65, -1.2, 35.01], [-9.94, 1.41, 34.93], [-3.94, 6.21, 34.8], [-9.47, 4.1, 34.68], [-2.37, 6.34, 34.44], [-0.98, 3.29, 34.33], [-1.93, 9.73, 33.45], [-0.78, 3.2, 32.73], [-11.32, 6.37, 31.83], [-10.51, 2.3, 31.7], [-11.01, 4.85, 31.35], [-10.03, 0.78, 31.39], [-3.5, 6.38, 31.29], [-8.42, 0.87, 31.16], [-1.94, 6.65, 30.94], [-1.34, 3.47, 30.13]], "largest_force_eV_per_A": 0.029}, "notes_on_the_results": {"warnings": ["The slab of SiO₂ carries a field. The values are less sure for that.", "Alone, the slab of SiO₂ has states deep in its gap, as a face that isn't fully reconstructed does. Its bare levels, the dipole and the work may therefore be far from a real surface's, and so may the line-up where the crystals hardly bond.", "Alone, the slab of SiO₂ has rearranged, moving an atom of O by 1.9 Å. Its bare levels are that slab's, and the work is measured against it.", "The joined cell is the search's own, and wasn't started again from the lower bare film, so it may not be the lowest. A lower one would have a higher work, and could have another line-up and dipole.", "The comparison with measurements had each search's own bare slabs and joined cell, so it doesn't test a work that is found this way."], "why_null": "Values of valence_offset_eV, conduction_offset_eV, work_of_separation_J_per_m2, interface_dipole_eV, alignment, shortest_distance_across_A and bonding that aren't known to be sound are left out."}, "run_times": ["structure search with the learned potential PET-MAD and D3 (258 atoms): 933 s on 16 vCPUs (AMD EPYC).", "r²SCAN+rVV10 potentials and edges of a bulk crystal in our DFT code, 2 runs (3 to 9 atoms): 6 to 8 s each on 16 vCPUs (AMD EPYC).", "HSE06 band edges of a bulk crystal in our DFT code, 2 runs (3 to 9 atoms): 7 to 16 s each on 16 vCPUs (AMD EPYC).", "r²SCAN+rVV10 relaxation of a slab in our DFT code, 3 runs (96 to 258 atoms): 69 to 1,063 s each on 16 vCPUs (AMD EPYC, Intel Xeon).", "r²SCAN+rVV10 single point of a slab in our DFT code, 3 runs (96 to 258 atoms): 40 to 242 s each on 16 vCPUs (AMD EPYC).", "r²SCAN+rVV10 relaxation of the film that starts from the table's slab in our DFT code (162 atoms): 157 s on 16 vCPUs (Intel Xeon).", "r²SCAN+rVV10 single point of the film that starts from the table's slab in our DFT code (162 atoms): 71 s on 16 vCPUs (Intel Xeon).", "HSE06 band edges of ZrSe₂, at listed points and over the zone, in our DFT code (3 atoms): 12 s on 16 vCPUs (AMD EPYC).", "HSE06 band edges of SiO₂, at listed points and over the zone, in our DFT code (9 atoms): 8 s on 16 vCPUs (AMD EPYC)."]}